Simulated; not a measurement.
{"material": "amorphous Si₄₈La₄₇Ti₅ oxide", "family": "silicate, aluminate and oxynitride glasses", "design": {"Al": 0, "Mg": 0, "Sr": 0, "La": 47, "Y": 0, "Sc": 0, "Ta": 0, "Ti": 5, "nitrogen": 0}, "nominal_atomic_percent": {"Si": 17.36, "La": 17.0, "Ti": 1.81, "O": 63.83}, "method": "One small cell of this glass, which a learned potential quenched from the melt. r²SCAN in the DFT code relaxed the atoms without spin, in a cell whose volume the potential had set, and HSE06 was run on the result. A gap lies between a cell's highest filled and lowest empty levels at Γ, so tail and defect states count. The formation energy is from the elements' crystals and O₂ and N₂ molecules, with no correction. The quench is many orders of magnitude faster than any real melt's, and the glass has no hydrogen or pores, so a deposited film may be denser or lighter. This composition may crystallise or unmix when it is really melted.", "check_against_measurements": "None of these values has been checked against measurements.", "atoms_in_the_cell": {"La": 14, "O": 51, "Si": 14, "Ti": 1}, "shows_crystalline_order": false, "formation_energy_ev_per_atom": -3.369, "r2scan_gap_ev": 4.346, "hse06_gap_ev": 5.708, "relaxation": {"converged": true, "steps": 13, "energy_change_ev": -0.133, "largest_force_left_ev_per_angstrom": 0.031}, "structure_from_the_learned_potential": {"cubic_cell_side_angstrom": 10.561, "positions_angstrom": {"La": [[10.329, 8.051, 7.28], [7.473, 6.864, 9.909], [10.522, 1.292, 8.615], [2.158, 4.473, 5.751], [5.032, 5.346, 3.162], [8.636, 4.015, 5.732], [6.365, 7.716, 6.021], [1.326, 6.797, 2.327], [6.025, 10.062, 1.191], [6.951, 2.591, 9.194], [5.369, 1.355, 4.989], [3.436, 10.33, 8.641], [2.7, 4.324, 10.005], [2.033, 0.042, 1.586]], "O": [[5.614, 7.742, 0.625], [9.133, 4.208, 2.601], [10.202, 9.403, 9.155], [8.697, 3.929, 8.17], [8.789, 1.194, 4.598], [5.854, 10.442, 9.333], [10.212, 0.226, 0.661], [5.617, 2.967, 3.223], [8.013, 0.742, 8.253], [3.888, 7.618, 6.361], [2.63, 5.731, 7.869], [0.994, 4.591, 1.348], [0.484, 8.489, 0.998], [8.613, 7.676, 5.449], [0.674, 3.87, 8.903], [6.561, 5.634, 7.155], [2.154, 1.065, 9.954], [3.113, 2.184, 5.254], [10.25, 2.335, 6.326], [9.664, 6.243, 9.103], [9.979, 10.255, 6.513], [8.328, 8.795, 0.423], [7.449, 8.561, 8.123], [4.565, 4.653, 5.668], [9.238, 6.82, 2.954], [7.307, 5.378, 4.085], [10.413, 5.309, 6.783], [2.69, 8.728, 2.873], [1.974, 0.731, 7.099], [8.945, 2.356, 10.486], [0.736, 4.163, 3.952], [9.159, 9.391, 3.471], [3.183, 6.5, 0.576], [5.962, 1.972, 0.682], [4.323, 7.528, 8.943], [4.011, 3.716, 1.368], [6.51, 3.05, 6.458], [8.223, 0.897, 2.076], [6.645, 10.354, 3.688], [2.946, 6.29, 4.041], [4.906, 3.853, 8.364], [3.391, 10.136, 5.125], [2.049, 8.368, 8.036], [0.058, 2.201, 2.113], [7.232, 5.703, 1.464], [3.575, 9.241, 0.249], [6.014, 10.208, 6.723], [4.166, 1.011, 2.21], [0.501, 7.786, 4.572], [0.953, 0.708, 4.604], [5.155, 7.777, 3.969]], "Si": [[9.427, 1.547, 1.195], [4.108, 7.711, 0.032], [0.172, 3.804, 2.494], [2.341, 0.769, 5.517], [8.199, 5.542, 2.726], [6.915, 10.118, 8.101], [9.873, 9.217, 0.161], [9.529, 7.942, 4.154], [10.148, 0.93, 5.522], [10.049, 4.839, 8.342], [8.196, 0.121, 3.52], [5.55, 4.349, 6.93], [3.169, 7.233, 7.767], [4.91, 2.436, 1.833]], "Ti": [[3.454, 8.142, 4.411]]}}, "structure_relaxed_by_dft": {"cubic_cell_side_angstrom": 10.561, "positions_angstrom": {"La": [[10.305, 8.043, 7.254], [7.552, 6.878, 9.963], [10.527, 1.289, 8.579], [2.101, 4.404, 5.79], [5.012, 5.312, 3.207], [8.551, 3.953, 5.748], [6.35, 7.671, 6.095], [1.338, 6.812, 2.353], [5.972, 10.071, 1.187], [6.932, 2.559, 9.209], [5.325, 1.289, 4.981], [3.433, 10.327, 8.614], [2.693, 4.349, 9.993], [2.028, 0.032, 1.603]], "O": [[5.627, 7.737, 0.583], [9.157, 4.229, 2.724], [10.221, 9.394, 9.148], [8.71, 3.876, 8.155], [8.797, 1.187, 4.594], [5.892, 10.479, 9.356], [10.217, 0.277, 0.616], [5.64, 2.951, 3.248], [8.023, 0.753, 8.229], [3.906, 7.583, 6.344], [2.585, 5.751, 7.869], [0.905, 4.646, 1.254], [0.536, 8.548, 0.999], [8.575, 7.762, 5.429], [0.718, 3.839, 8.797], [6.507, 5.584, 7.237], [2.158, 1.044, 9.969], [3.103, 2.164, 5.257], [10.307, 2.357, 6.262], [9.693, 6.198, 9.065], [9.99, 10.285, 6.52], [8.387, 8.798, 0.457], [7.475, 8.565, 8.151], [4.523, 4.641, 5.694], [9.226, 6.838, 2.948], [7.291, 5.423, 4.126], [10.359, 5.278, 6.719], [2.712, 8.716, 2.893], [1.95, 0.764, 7.107], [8.954, 2.423, 10.497], [0.901, 4.204, 3.845], [9.211, 9.422, 3.437], [3.2, 6.507, 0.588], [5.929, 1.962, 0.695], [4.278, 7.558, 8.928], [4.0, 3.698, 1.402], [6.438, 3.014, 6.517], [8.241, 0.942, 2.069], [6.676, 10.337, 3.649], [2.958, 6.301, 4.049], [4.801, 3.827, 8.394], [3.401, 10.13, 5.175], [2.03, 8.394, 7.932], [0.074, 2.237, 2.096], [7.258, 5.648, 1.479], [3.604, 9.253, 0.264], [5.983, 10.189, 6.766], [4.174, 1.006, 2.266], [0.481, 7.788, 4.566], [0.968, 0.673, 4.589], [5.171, 7.758, 3.97]], "Si": [[9.436, 1.588, 1.179], [4.111, 7.713, 0.02], [0.189, 3.847, 2.457], [2.335, 0.752, 5.529], [8.192, 5.552, 2.771], [6.926, 10.12, 8.11], [9.918, 9.251, 0.157], [9.514, 7.967, 4.143], [10.171, 0.931, 5.501], [10.059, 4.805, 8.287], [8.223, 0.131, 3.489], [5.479, 4.322, 6.975], [3.147, 7.247, 7.737], [4.91, 2.432, 1.869]], "Ti": [[3.486, 8.104, 4.413]]}}, "run_times": ["a learned potential's quench at 7 K/ps in LAMMPS, 4 melts to a run, 4 runs (398 to 401 atoms): 3,595 to 5,019 s each on 4 vCPUs (AMD EPYC).", "a learned potential's quench of 6 small cells in LAMMPS (80 atoms): 300 s on 4 vCPUs (AMD EPYC).", "r²SCAN relaxation, 6 runs (78 to 83 atoms): 42 to 97 s each on 16 vCPUs (AMD EPYC, Intel Xeon).", "r²SCAN single point, 6 runs (78 to 83 atoms): 9 to 14 s each on 16 vCPUs (AMD EPYC).", "HSE06 single point, 6 runs (78 to 83 atoms): 18 to 38 s each on 16 vCPUs (AMD EPYC)."]}